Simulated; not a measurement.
{"property": "segregation of a dopant, solute or vacancy to a planar fault", "host": "Ge", "host_structure": "diamond-cubic", "fault": "coherent twin boundary on (1 1 1)", "guest": "N on a site of Ge, neutral, with its carrier, as in a heavily doped crystal", "series": ["Guests on sites of Ge at the coherent twin boundary on (1 1 1) in diamond-cubic Ge"], "definition": "A segregation energy is that of the cell with the guest at a site, less that with it at the reference, 7.8 Å from the fault's middle. A negative one means that the fault binds the guest. The record is for this charge alone, which needn't be the stable one. The dopant's carrier stays in the cell, at 1.8×10²⁰ per cm³, so a shallow one stands for a heavily doped crystal, and not for a lone neutral dopant.", "method": "r²SCAN in VASP 6.6.1, with plane waves and PAW, in a fixed periodic cell of 240 sites, in which the faults lie 16 Å apart and the guest 13.9 Å from its images. The learned potential PET-MAD, which knows no charge, relaxed 20 starts, with the guest or its neighbours pushed off each site. r²SCAN relaxed every atom, from each ideal site, shaken and without symmetry. It took the PAW files Ge and N, and our own optimiser moved the atoms. Any Bader charges are critic2's, on VASP's grid, and any moments are within the PAW spheres. The plane waves had a cutoff of 500 eV, with Gaussian smearing of 0.05 eV, and energies are taken to zero width. It was relaxed on 3×3×1 k-points, and its energy is on 5×5×2. Each final structure was run with and without spin, on the coarser mesh, unless it had closed shells and a gap of over 0.4 eV, and the lower state kept. HSE06 and PBEsol repeated the main sites as single points on r²SCAN's structures, at 500 and 500 eV. The structures were scaled by 1.004 for PBEsol, which brings the pure host to that functional's own volume. HSE06 began from r²SCAN's spin, at the one k-point (¼, ¼, ¼) and with a coarser grid for the orbitals, and its energies add r²SCAN's change from those to its own mesh and grid. There is no spin–orbit coupling, and no vibration or temperature. Neighbours are listed out to 3.00 Å, or to 1.22 times the nearest one's distance if that is more. The clean fault's and the perfect crystal's values are from smaller cells, with their own meshes and cutoffs.", "known_errors": "No segregation energy has been checked against a measurement. Wider or longer cells moved ten guests' energies by 0.003 eV (3%) on average, and at most by 0.019. A search with about three times the starts, and harder shakes, changed one of 32 cases drawn at random by over 0.01 eV: an interstitial H, by 0.08. None of those guests had a lone pair. Any checks and tests that are quoted were made in another program, our DFT code, on like cells. On 33 cases in semiconductors, the two programs' segregation energies differed on average by 0.005 eV (2%) in r²SCAN and 0.004 (2%) in HSE06, and at most by 0.04 of 1.5 eV.", "doubts": ["Some of these results are doubtful; see the notes after them."], "segregation_energy_on_the_site_nearest_the_fault's_middle_eV": {"r2SCAN": -0.011, "HSE06": -0.019, "PBEsol": -0.031}, "agreement": "The methods agree on the sign. They span 0.02, or 98% of their mean size.", "lowest_site_near_the_fault": {"height_ang": -2.06, "segregation_energy_eV": {"r2SCAN": -0.053, "HSE06": -0.055, "PBEsol": -0.055}}, "sites": [{"height_ang": -1.24, "segregation_energy_eV": {"r2SCAN": -0.011, "HSE06": -0.019, "PBEsol": -0.031}, "r2SCAN": {"without_the_guest": {"stacking": "hexagonal", "neighbours_ang": "3 Ge at 2.460, 1 Ge at 2.479"}, "neighbours_ang": "3 Ge at 2.131, 1 Ge at 2.169", "move_off_the_site_ang": 0.01, "bader_charge_e": -1.2, "segregation_on_the_coarser_mesh_eV": -0.012}}, {"height_ang": -2.06, "segregation_energy_eV": {"r2SCAN": -0.053, "HSE06": -0.055, "PBEsol": -0.055}, "r2SCAN": {"without_the_guest": {"stacking": "cubic", "neighbours_ang": "4 Ge at 2.459"}, "neighbours_ang": "1 Ge at 2.121, 3 Ge at 2.142", "move_off_the_site_ang": 0.0, "bader_charge_e": -1.2, "segregation_on_the_coarser_mesh_eV": -0.054}}, {"height_ang": -4.52, "segregation_energy_eV": {"r2SCAN": 0.011}, "r2SCAN": {"without_the_guest": {"stacking": "cubic", "neighbours_ang": "4 Ge at 2.458"}, "neighbours_ang": "1 Ge at 2.129, 3 Ge at 2.142", "move_off_the_site_ang": 0.01, "bader_charge_e": -1.2, "segregation_on_the_coarser_mesh_eV": 0.011}}, {"height_ang": -5.33, "segregation_energy_eV": {"r2SCAN": -0.005}, "r2SCAN": {"without_the_guest": {"stacking": "cubic", "neighbours_ang": "4 Ge at 2.459"}, "neighbours_ang": "1 Ge at 2.131, 3 Ge at 2.142", "move_off_the_site_ang": 0.0, "bader_charge_e": -1.2, "segregation_on_the_coarser_mesh_eV": -0.005}}, {"height_ang": -7.79, "role": "the reference", "stands_at_eV": 0.0, "r2SCAN": {"without_the_guest": {"stacking": "cubic", "neighbours_ang": "4 Ge at 2.459"}, "neighbours_ang": "1 Ge at 2.128, 3 Ge at 2.143", "move_off_the_site_ang": 0.01, "bader_charge_e": -1.2}}], "relaxation_volume_at_the_reference_from_the_cell's_pressure_r2SCAN_ang3": -21.9, "clean_fault_r2SCAN": {"energy_mJ_per_m2": 33.8, "expansion_along_the_normal_ang": 0.009, "volume_for_each_site_ang3": 22.92}, "perfect_crystal_r2SCAN": {"space_group": "Fd-3m (227)", "unstrained_cell_to_which_the_indices_refer": {"a_ang": 5.68, "b_ang": 5.68, "c_ang": 5.68, "alpha": 90.0, "beta": 90.0, "gamma": 90.0}, "bulk_modulus_at_fixed_shape_and_sites_GPa": 73, "unstrained_gap_on_its_own_denser_mesh_eV": 0.37}, "structures_r2SCAN": {"about": "The atoms are those nearest the guest, in Å from it, with z along the fault's normal.", "cell_ang": [[12.049, -6.957, 0.0], [0.0, 13.913, 0.0], [0.0, 0.0, 32.812]], "at_a_height_of_-1.24_ang": ["N 0.000 0.000 0.000", "Ge 1.744 1.007 -0.695", "Ge 0.001 -2.014 -0.696", "Ge -1.746 1.009 -0.697", "Ge 0.001 0.001 2.169", "Ge 1.950 1.126 -3.186", "Ge 0.000 -2.252 -3.187", "Ge -1.952 1.126 -3.187", "Ge 1.978 -3.388 0.018", "Ge 3.924 -0.018 0.019", "Ge -1.978 -3.388 0.019", "Ge 1.946 3.408 0.019", "Ge -3.925 -0.018 0.018", "Ge -1.946 3.409 0.018", "Ge 0.000 -2.277 3.215", "Ge -1.972 1.140 3.215", "Ge 1.974 1.141 3.215"], "at_the_reference": ["N 0.000 0.000 0.000", "Ge -0.001 -0.001 2.128", "Ge 1.749 1.011 -0.712", "Ge -0.001 -2.021 -0.712", "Ge -1.752 1.011 -0.713", "Ge 1.969 -1.138 3.178", "Ge -0.002 2.275 3.178", "Ge -1.973 -1.138 3.178", "Ge 1.950 1.127 -3.205", "Ge -0.001 -2.252 -3.205", "Ge -1.952 1.127 -3.205", "Ge 1.952 3.408 0.001", "Ge 3.927 -0.012 0.000", "Ge 1.974 -3.395 0.000", "Ge -1.976 -3.395 0.000", "Ge -1.955 3.409 0.000", "Ge -3.930 -0.012 0.000"]}, "notes_on_the_results": {"doubts": ["In HSE06 a structure had a closed gap at its one k-point."]}, "run_times": ["r²SCAN relaxation of the perfect crystal, in VASP (2 atoms): 169 s on 16 vCPUs (AMD EPYC).", "r²SCAN relaxation of a fault, with single points of it and of the perfect crystal, in VASP (20 atoms): 282 s on 32 vCPUs (AMD EPYC).", "a search of a guest's sites and forms on the learned potential PET-MAD (240 atoms): 90 s on 16 vCPUs (AMD EPYC).", "r²SCAN runs of the wide cell without a guest, in VASP, 2 runs (240 atoms): 3,343 to 7,865 s each on 32 vCPUs (Intel Xeon).", "r²SCAN relaxation and single point of a guest at one site, in VASP, 5 runs (240 atoms): 30,056 to 36,758 s each on 32 vCPUs (AMD EPYC).", "HSE06 single points on r²SCAN's structures, in VASP, 3 runs (240 atoms): 7,342 to 8,893 s each on 32 vCPUs (AMD EPYC).", "PBEsol search for the perfect crystal's volume, in VASP (2 atoms): 15 s on 16 vCPUs (AMD EPYC).", "PBEsol single points on r²SCAN's structures, in VASP, 3 runs (240 atoms): 13,160 to 15,152 s each on 32 vCPUs (Intel Xeon)."]}